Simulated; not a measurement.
{"reaction": "Co(CH2CHCH2)(CO)3 + AlH(CH3)2 → CoH(CO)3 + Al(CH2CHCH2)(CH3)2", "what": "Exchange of ligands in the gas: CH2CHCH2 on Co changes places with H on the Al of AlH(CH3)2.", "abbreviations": {"CH2CHCH2": "allyl"}, "about": "One reaction of two uncharged molecules in the gas. The first is a precursor for atomic layer or chemical vapour deposition, a fragment of one or the product of its earlier exchanges, and the other a co-reactant, etchant, by-product or radical that it may meet. Such reactions run where doses overlap, and are only analogues of those on a surface. The reaction was listed by rule, so the same pair may react faster in another way, and its molecules may never have been made. Each is taken as a monomer, though some, such as BH3 and many of Al's, dimerise. Formulas show which atoms are joined, and no multiple bonds.", "method": {"program": "PySCF 2.15.1, in Gaussian basis sets with density fitting. Elements beyond Kr have scalar-relativistic core potentials, and lighter ones no relativity.", "search": "The learned potential OrbMol-v2 searched each molecule's shapes, conformers and spins. It sought the path from random guesses with the bonds half made, and by drawing the free molecules together, and followed each saddle down on both sides. Isomers of one complex are taken to interconvert freely.", "structures": "The lowest few forms of each molecule and the lowest path's saddles were relaxed in ωB97X-D3(BJ), in def2-TZVP with def2-SVP on C and H. So were that path's intermediates, and the reactants' complex and the deepest one where the potential binds them by over 34 kJ/mol, in one whole spin. That functional also gave the harmonic vibrations (by finite differences), the dipoles, the Mayer bond orders and the Hirshfeld charges, whose free atoms are spherical, spin-restricted Hartree–Fock ones. A structure that is marked as repeated is ωB97X-V's instead, as are its vibrations.", "energies": "Single points on those structures in def2-TZVPD, with no counterpoise correction. ωB97M-V is the main method, and each molecule has the spin that is lowest in it. Open shells are unrestricted, and so is a singlet saddle, pair's complex or molecule with a partly filled d shell, where ωB97X-D3(BJ) finds that lower. Those states were tested for stability only in that functional, from which the others start. The d⁰ molecules of Cr, Ru and Os were tested too, unless a doubt says otherwise, but are taken as open shells only where all four functionals prefer that by 8 kJ/mol or more, since exact exchange favours it. Other singlet molecules are restricted and untested. r²SCAN has no exact exchange, and usually puts barriers too low. Spin–orbit coupling is left out, but for the levels of free O, OH and halogen atoms, which are from separate first-order PBE0 runs in our DFT code.", "CCSD(T)": "On restricted Hartree–Fock orbitals with a frozen core, in def2-TZVPP, plus MP2's change on going to def2-QZVPP. It isn't extrapolated to a complete basis. Transition metals' outer s and p shells, and the d shells of Ga to Br and In to I, are correlated in these valence bases with no counterpoise correction, which overbinds their saddles and complexes (by up to 26 kJ/mol, or 39%, in a few tests in MP2).", "thermal_terms": "Ideal gases at 1 bar, of rigid rotors with unscaled harmonic vibrations, each in one conformer. The entropy of modes under about 100 cm⁻¹ is damped by Grimme's formula. All the methods share these terms.", "rates": "Transition-state theory from the free reactants over each saddle, with Eckart's tunnelling. That is in series with their meeting, as hard spheres 5 Å across, and with the products' parting, by detailed balance with such a meeting (or for a single product, with its falling apart at kT/h). They're forward rates, in the limit of high pressure, with any complex in a steady state. An error of 10 kJ/mol changes one eightfold at 300 °C. The shared entropies' error can be tenfold too, and isn't in the spread."}, "known_errors": ["Against measurements on small molecules, ωB97M-V missed three of our five marks. Its reaction enthalpies are off by 7 kJ/mol on average (8%) in 27 cases with no transition metal, which passed, and by 20 (24%) in 14 with one, which missed. Its 16 rates of abstraction are off threefold on average, which passed. Its 12 other rates are off twentyfold, and their changes between like cases by 106%, which missed. The worst are its only two of transition metals: Ti(NMe2)4 with NH3 is ten million times too slow, for no known reason, and Fe(CO)4 with H2, which changes spin, 20,000 times too fast. Its 20 activation energies are off by 7 kJ/mol (42%), which missed. In that order CCSD(T), which lacks that Ti case, is off by 6%, 16%, elevenfold, eightfold and 21%. Four more cases have no calculated rate. Nearly all the rates are of silanes and germanes, and none is of Mo, W, Ru, Rh or Ir, nor of an exchange between centres, a silylation, an addition to an oxo or a transfer of O.", "In 47 random cases with a rate, most of them small, a separate search from other random starts gave one over ten times higher in 1 (2%), by 300,000 times, and over ten times lower in 2.", "DFT refines only the potential's lowest saddle for a stage, unless that fails. "], "molecules": {"Co(CH2CHCH2)(CO)3": {"spin": "singlet", "reacting_bonds": ["Co–C 1.99 Å, order 0.48; summed over that group's 3 donor atoms, 1.93"], "charges_e": ["Co -0.02"], "dipole_D": 1.75, "symmetry_number": 1}, "AlH(CH3)2": {"spin": "singlet", "reacting_bonds": ["Al–H 1.59 Å, order 0.94"], "charges_e": ["Al +0.55"], "dipole_D": 0.75, "symmetry_number": 2}, "CoH(CO)3": {"spin": "singlet", "reacting_bonds": ["Co–H 1.50 Å, order 0.70"], "charges_e": ["Co -0.07"], "dipole_D": 0.45, "symmetry_number": 2}, "Al(CH2CHCH2)(CH3)2": {"spin": "singlet", "reacting_bonds": ["Al–C 2.00 Å, order 0.89; summed over that group's 3 donor atoms, 1.48"], "charges_e": ["Al +0.49"], "dipole_D": 0.7, "symmetry_number": 1}}, "reaction_enthalpy_at_298_K_kJ_mol": {"ωB97M-V": 48.0, "PW6B95-D3(BJ)": 42.0, "PBE0-D3(BJ)": 46.8, "r²SCAN-D4": 72.0, "CCSD(T)": 89.1, "range": "47.1 kJ/mol, 79% of their mean size", "signs": "agree"}, "of_which_zero_point_kJ_mol": -2.3, "reaction_entropy_at_298_K_J_mol_K": 20.4, "ωB97M-V_reaction_free_energy_at_1_bar_kJ_mol": {"100 °C": 39.9, "200 °C": 37.1, "300 °C": 34.2, "400 °C": 31.1}, "paths": [{"whole_spin": "singlet", "tries": 128, "path": "The lowest found. A lower one may exist.", "stages": [{"repeated": "So it was repeated in ωB97X-V, which gave any structure and vibrations here. ", "saddle_between": "the reactants' complex and the products' complex, by descents in DFT", "imaginary_mode_cm-1": "290i", "enthalpy_over_the_free_reactants_at_298_K_kJ_mol": {"ωB97M-V": 45.5, "PW6B95-D3(BJ)": 34.3, "PBE0-D3(BJ)": 44.1, "r²SCAN-D4": 70.3, "range": "36.0 kJ/mol, 74% of their mean size", "signs": "agree"}, "of_which_zero_point_kJ_mol": -0.5, "entropy_at_298_K_J_mol_K": -170.6, "parting": ["Co–C 2.06 Å, order 0.76; summed over that group's 3 donor atoms, 0.99", "Al–H 1.63 Å, order 0.81"], "forming": ["Co–H 2.39 Å, order 0.09", "Al–C 2.55 Å, order 0.24; summed over that group's 3 donor atoms, 0.26"], "other_bonds_between_the_two": ["Co–Al 2.70 Å, order 0.22"], "charge_on_the_first_reactants_atoms_e": 0.21, "structure_Å": "Co 0.00 0.00 0.00; C -0.07 2.38 -1.89; H -0.15 3.10 -1.07; H 0.59 2.64 -2.72; C -0.80 1.25 -1.91; H -0.71 0.59 -2.79; C -1.71 0.79 -0.82; H -2.51 0.14 -1.23; H -2.17 1.63 -0.28; C -0.16 -1.48 -1.04; O -0.24 -2.40 -1.70; C -0.06 1.36 1.22; O -0.10 2.19 1.99; C 1.71 -0.37 0.37; O 2.81 -0.59 0.59; Al -2.34 -0.80 1.07; C -3.41 0.57 1.99; H -3.96 0.10 2.83; H -4.17 1.01 1.32; H -2.82 1.40 2.42; C -3.32 -2.18 0.06; H -3.87 -2.82 0.79; H -4.09 -1.76 -0.61; H -2.70 -2.87 -0.54; H -0.96 -1.27 1.79"}]}], "rates": {"°C": [100, 200, 300, 400], "log10_rate_constant_cm3_per_molecule_and_s": {"ωB97M-V": [-21.7, -20.2, -19.2, -18.4], "PW6B95-D3(BJ)": [-20.2, -19.0, -18.2, -17.6], "PBE0-D3(BJ)": [-21.5, -20.1, -19.1, -18.3], "r²SCAN-D4": [-25.2, -23.0, -21.4, -20.4], "range": [5.0, 4.0, 3.2, 2.8]}, "ωB97M-V_log10_chance_per_collision": [-12.3, -10.8, -9.8, -9.1], "ωB97M-V_limited_at_300_°C_by": "a saddle", "ωB97M-V_tunnelling_factor_at_the_highest_saddle": [1.0, 1.0, 1.0, 1.0]}, "doubts": ["Some of these results are doubtful; see the notes after them."], "notes_on_the_results": {"doubts": ["CCSD(T) is unsure for Co(CH2CHCH2)(CO)3, whose T1 diagnostic is 0.052.", "CCSD(T) is unsure for CoH(CO)3, whose T1 diagnostic is 0.051."]}, "run_times": ["search over shapes, conformers and spins, with the learned potential OrbMol-v2, 4 runs (8 to 17 atoms): 15 to 109 s each on 4 vCPUs (AMD EPYC, Intel Xeon).", "ωB97X-D3(BJ) relaxations and vibrations, and single points in four functionals, in PySCF, 2 runs (15 to 17 atoms): 401 to 2,497 s each on 8 vCPUs (AMD EPYC).", "ωB97X-D3(BJ) relaxations and vibrations, and single points in four functionals, in PySCF (10 atoms): 106 s on 4 vCPUs (AMD EPYC).", "ωB97X-D3(BJ) relaxations and vibrations, and single points in four functionals, in PySCF (8 atoms): 3,042 s on 16 vCPUs (AMD EPYC).", "search for a reaction's path, with the learned potential OrbMol-v2, 2 runs (25 atoms): 1,037 to 1,136 s each on 16 vCPUs (AMD EPYC).", "ωB97X-D3(BJ) saddle search and vibrations, and single points in four functionals, in PySCF (25 atoms): 8,515 s on 16 vCPUs (AMD EPYC).", "ωB97X-V saddle search and vibrations, and single points in four functionals, in PySCF (25 atoms): 9,207 s on 32 vCPUs (AMD EPYC).", "ωB97X-D3(BJ) single points along a path, in PySCF (25 atoms): 1,344 s on 16 vCPUs (AMD EPYC).", "ωB97X-D3(BJ) relaxation of a complex, its vibrations, and single points in four functionals, in PySCF, 2 runs (25 atoms): 4,271 to 4,432 s each on 16 vCPUs (AMD EPYC).", "ωB97X-V relaxation of a complex, its vibrations, and single points in four functionals, in PySCF (25 atoms): 5,313 s on 32 vCPUs (AMD EPYC).", "CCSD(T) in a triple-zeta basis, and MP2 in that and a quadruple-zeta one, in PySCF (15 atoms): 4,518 s on 32 vCPUs (AMD EPYC).", "CCSD(T) in a triple-zeta basis, and MP2 in that and a quadruple-zeta one, in PySCF (10 atoms): 158 s on 4 vCPUs (AMD EPYC).", "CCSD(T) in a triple-zeta basis, and MP2 in that and a quadruple-zeta one, in PySCF, 2 runs (8 to 17 atoms): 738 to 924 s each on 16 vCPUs (AMD EPYC)."]}